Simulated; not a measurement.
{"formula": "BaN", "space_group": "C2/m", "property": "orbital make-up of the electronic states", "method": {"name": "r²SCAN+rVV10, with Löwdin's projections of the states", "program": "our DFT code", "known_error": "In our tests on 61 crystals, our DFT code and VASP agreed within 0.05 eV on a centre and 1 point on a share nine times in ten, but another choice of orbitals often changes a share by 10 to 60% of itself, and typically moves a centre by 0.1 eV, or by 0.3 for an early metal's d and 0.7 for a metal's p."}, "notes": ["Our DFT code projects the states on free atoms' orbitals, made orthogonal by Löwdin's method, and our own script averages over energy, so counts and shares are approximate.", "A shell's centre is the mean energy of the middle 80% of its filled states, over all its element's atoms, and its marks are the means around their 10% and 90% points. Its count includes its share of the bonds, so a formally empty shell has one too.", "What a shell has below the lowest energy that is counted, as in the 2s bands of N, O and F, is left out, so its count can be short.", "Energies are from the valence-band top, and states are counted down to −12 eV, or −17 for Ba 5p. A shell may have gaps between its marks, so its centre is a mean and needn't be a level. Weight in a distant band can pull a mark far out, and the centre too.", "The shares of the highest filled and the lowest empty state are means over any states that are degenerate with them. Those within 0.3 eV can differ, since a flatter band nearby can outweigh that state.", "The rest of the states lies in shells that aren't named, such as most elements' outer s, or in no orbital, as between the atoms. Most metals' empty p shells aren't projected on, so their neighbours' counts and shares take in part of that weight.", "The empty d shell of Ba is projected on for the shares, and not for the counts.", "The d shell of Ba is wide enough to take in part of the neighbours' states, so its weight in the filled states can be too high.", "These states are calculated without spin–orbit coupling, which would split Ba 5p.", "The remaining notes are on the crystal's structure and ground state.", "r²SCAN+rVV10 can choose the wrong magnetic order, or give one to a crystal that really has none."], "caution": "The crystal's structure or ground state is in some doubt; see the notes after the results.", "values": {"filled_shells": {"Ba 5p": {"electrons_per_atom": 5.9, "centre_eV": -12.64, "lower_mark_eV": -13.8, "upper_mark_eV": -11.3}, "N 2p": {"electrons_per_atom": 4.1, "centre_eV": -2.3, "lower_mark_eV": -6.7, "upper_mark_eV": -0.4}}, "shares_within_0.3_eV_of_the_valence_band_top_percent": {"N 2p": 70, "Ba 5d": 23, "the rest": 6}, "shares_within_0.3_eV_of_the_conduction_band_bottom_percent": {"Ba 5d": 43, "N 2p": 39, "the rest": 18}, "shares_of_the_highest_filled_state_percent": {"N 2p": 75, "Ba 5d": 18, "the rest": 7}, "shares_of_the_lowest_empty_state_percent": {"Ba 5d": 42, "N 2p": 32, "the rest": 26}}, "structure": {"cell": {"a": 14.244, "b": 3.953, "c": 6.813, "beta": 91.01}, "sites": [["Ba", "4i", 0.1443, 0, 0.4104], ["Ba", "4i", 0.3577, 0, 0.0912], ["N", "4i", 0.238, 0, 0.7521], ["N", "4i", 0.4846, 0, 0.4151]], "relaxed_in": "r²SCAN+rVV10", "starting_structure": "a guess, made by putting other elements into another crystal's structure, and relaxing or resizing it with learned potentials"}, "ground_state": {"method": "r²SCAN+rVV10", "program": "our DFT code", "energy_above_hull_meV_per_atom": 22, "magnetic_order": "antiferromagnetic"}, "notes_on_the_results": {"notes": ["The highest energy at which Ba 5p holds most of the states is −12.09 eV, and the next band begins 1.10 eV above that.", "The remaining notes are on the crystal's structure and ground state.", "Only estimates put some other structures of this formula higher, so one may still be lower. They rest partly on a stored DFT result in VASP's r²SCAN, shifted by a fit to the scale of our DFT code's r²SCAN+rVV10, and partly on a structure that a learned potential relaxed, and DFT didn't.", "Where a spin is spread over several atoms, as here, the gap in r²SCAN+rVV10 was typically about half of HSE06's in our tests."]}, "run_times": {"this_property": ["Our DFT code, r²SCAN+rVV10 single point with density of states, 2 runs (16 atoms, 100 k-points, 648-point k-mesh for the density of states, spin-polarised): 70 to 86 s each on 16 vCPUs (AMD EPYC).", "Of these, the runs added for the analysis of the shells (methods run: r²SCAN+rVV10) used 19 vCPU-minutes.", "Of these, the runs added for the analysis of the band edges (methods run: r²SCAN+rVV10) used 23 vCPU-minutes.", "A calculation may also rest on runs that weren't added for it."]}}